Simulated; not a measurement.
{"formula": "SrHf(PO4)2", "space_group": "C2/c", "property": "Bader charges", "method": {"name": "r²SCAN, with Bader's analysis of the density", "program": "our DFT code", "known_error": "In our tests on over 100 crystals, our DFT code's and VASP's mean charges of an element differed by 0.01 e in the median, and by about 0.3 e at most, in perchlorates, where our DFT code's match a calculation with all the electrons."}, "notes": ["Sites are numbered by element in the order of the structure's list, and are given only where an element's atoms differ by 0.05 e or more.", "A Bader charge is not an oxidation state: in a salt it's usually smaller, and in an alloy it also counts how the atoms share the space.", "Our own script averages the atoms' charges, and gives any maximum of the density on a bond between two like atoms of a non-metal or metalloid to those atoms.", "The values leave out spin–orbit coupling.", "The remaining notes are on the crystal's structure and ground state.", "The gap in r²SCAN is typically 20 to 30% too narrow, by our tests."], "caution": "The crystal's structure or ground state is in some doubt; see the notes after the results.", "values": {"mean_charges_e": {"Sr": 1.73, "Hf": 2.83, "P": 3.89, "O": -1.54}, "charges_of_unlike_sites_e": {"O1": -1.58, "O2": -1.54, "O3": -1.53, "O4": -1.52}, "mean_basin_volumes_Å3": {"Sr": 18.0, "Hf": 9.9, "P": 2.8, "O": 16.4}}, "structure": {"cell": {"a": 16.957, "b": 5.293, "c": 8.345, "beta": 117.28}, "sites": [["Sr", "4e", 0, 0.6737, 0.25], ["Hf", "4c", 0.25, 0.25, 0], ["P", "8f", 0.1373, 0.2358, 0.2508], ["O", "8f", 0.0463, 0.2835, 0.0981], ["O", "8f", 0.1403, 0.0198, 0.8451], ["O", "8f", 0.1602, 0.4532, 0.3913], ["O", "8f", 0.2116, 0.2273, 0.1951]], "relaxed_in": "r²SCAN", "starting_structure": "a guess, made by putting other elements into another crystal's structure, and relaxing or resizing it with learned potentials"}, "ground_state": {"method": "r²SCAN", "program": "our DFT code", "energy_above_hull_meV_per_atom": 4, "magnetic_order": "none"}, "notes_on_the_results": {"notes": ["The remaining notes are on the crystal's structure and ground state.", "Learned potentials relaxed some other structures of this formula and put them higher, and DFT didn't calculate them, so one may still be lower."]}, "run_times": {"this_property": ["Our DFT code, r²SCAN single point with Bader charges (24 atoms, 120 k-points): 16 s on 16 vCPUs (AMD EPYC)."]}}